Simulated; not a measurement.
{"series": "Wet etching of Ge(SiH₃)(OH)₂–SiH₃ by HF₂⁻", "what_changes": "the number of explicit waters", "about": "These values are gathered from the members' own records, and the series may have further members that aren't given here. A pair of members is compared in the methods that have both. The methods disagree on it if two put it in opposite orders, each by more than any stated margin, and it's otherwise too close to tell if one is within that margin. Signs are counted likewise. A percentage is null where the mean size is within the margin. Agreement between methods doesn't show that they're right.", "quantities": [{"quantity": "the free-energy barrier at 25 °C, in kJ/mol, as the largest rise from the separate reactants, their complex or an intermediate", "methods_and_checks": ["Each cluster is a free molecule, whose name gives the bond that breaks after a dash, or as atoms 1 and 2 of its SMILES, and one step's rate isn't a film's etch rate. The functionals' values are def2-TZVPD single points by PySCF 2.15.1, in SMD water unless another continuum is named, on B3LYP-D4's structures, which a learned potential proposed, and with B3LYP-D4's vibrations. Any CCSD(T) is Psi4 1.11's DLPNO, with MP2's correction to the basis limit and ωB97M-V's solvation. The separate reactants are the cluster alone, and the etchant with its waters, each at 1 mol/L but for water, which is pure. Every method's barrier is along the path whose top is the lowest found by ωB97M-V, though it may start from a minimum beside that path, and every method's highest free energy is on that same path, which needn't be the lowest by the other methods. These calculations missed their check against measurements. ωB97M-V's barriers are 13 kJ/mol (17%) off on average for molecules in water, and order 49 of 53 clearly different pairs rightly, but its differences are about as far off as the measured ones are large. Against films' etch rates it's 27 kJ/mol (30%) off for Si, Ge and their compounds, and 44 (54%) too low for metals' oxides. It orders only 24 of 35 clear pairs of films rightly, and wrongly makes nitride faster than silica in dilute HF, and Ge slower than Si in H₂O₂.", {"for": ["no further water molecules", "1 further water molecule"], "about": "The continuum alone hydrates a small ion too weakly, so with few waters the separate reactants lie too high, by tens of kJ/mol where there are none, and the levels above them are too low. The barrier can still be much higher, with so little water to carry a proton or hydrate the group that leaves."}], "members": [{"member": "no further water molecules", "note": "Associative.", "ωB97M-V": 115.9, "PBE0-D3(BJ)": 120.0, "r²SCAN-D4": 117.7, "LC-ωPBE-D3(BJ)": 136.6, "CCSD(T)": 122.6, "ωB97M-V in C-PCM": 112.0}, {"member": "1 further water molecule", "note": "Associative. Its record lists a doubt.", "ωB97M-V": 129.8, "PBE0-D3(BJ)": 131.9, "r²SCAN-D4": 127.1, "LC-ωPBE-D3(BJ)": 149.9, "CCSD(T)": 139.7, "ωB97M-V in C-PCM": 124.7}, {"member": "2 further water molecules", "note": "Associative.", "ωB97M-V": 141.4, "PBE0-D3(BJ)": 143.4, "r²SCAN-D4": 138.3, "LC-ωPBE-D3(BJ)": 160.2, "ωB97M-V in C-PCM": 137.3}, {"member": "3 further water molecules", "note": "Associative.", "ωB97M-V": 141.5, "PBE0-D3(BJ)": 136.9, "r²SCAN-D4": 130.9, "LC-ωPBE-D3(BJ)": 159.3, "CCSD(T)": 159.6, "ωB97M-V in C-PCM": 131.7}, {"member": "4 further water molecules", "note": "Direct.", "ωB97M-V": 141.5, "PBE0-D3(BJ)": 136.3, "r²SCAN-D4": 130.2, "LC-ωPBE-D3(BJ)": 157.7, "ωB97M-V in C-PCM": 136.7}, {"member": "6 further water molecules", "note": "Associative.", "ωB97M-V": 140.1, "PBE0-D3(BJ)": 131.0, "r²SCAN-D4": 133.6, "LC-ωPBE-D3(BJ)": 148.2, "ωB97M-V in C-PCM": 135.8}], "agreement": {"margin": 4.0, "all methods": {"on_each_member's_sign": {"agree": 6, "disagree": 0}, "on_each_pair's_order": {"agree": 6, "disagree": 1, "too_close_to_tell": 8}}, "PBE0-D3(BJ) against ωB97M-V": {"on_each_member's_sign": {"agree": 6, "disagree": 0}, "on_each_pair's_order": {"agree": 8, "disagree": 0, "too_close_to_tell": 7}, "mean_difference": -1.78, "mean_absolute_difference_as_percent_of_the_mean_size": 3.3, "mean_absolute_difference_in_changes_between_members_as_percent_of_their_mean_size": 57.5}, "r²SCAN-D4 against ωB97M-V": {"on_each_member's_sign": {"agree": 6, "disagree": 0}, "on_each_pair's_order": {"agree": 7, "disagree": 0, "too_close_to_tell": 8}, "mean_difference": -5.4, "mean_absolute_difference_as_percent_of_the_mean_size": 4.4, "mean_absolute_difference_in_changes_between_members_as_percent_of_their_mean_size": 56.3}, "LC-ωPBE-D3(BJ) against ωB97M-V": {"on_each_member's_sign": {"agree": 6, "disagree": 0}, "on_each_pair's_order": {"agree": 8, "disagree": 0, "too_close_to_tell": 7}, "mean_difference": 16.9, "mean_absolute_difference_as_percent_of_the_mean_size": 12.6, "mean_absolute_difference_in_changes_between_members_as_percent_of_their_mean_size": 46.0}, "ωB97M-V in C-PCM against ωB97M-V": {"on_each_member's_sign": {"agree": 6, "disagree": 0}, "on_each_pair's_order": {"agree": 9, "disagree": 0, "too_close_to_tell": 6}, "mean_difference": -5.33, "mean_absolute_difference_as_percent_of_the_mean_size": 3.9, "mean_absolute_difference_in_changes_between_members_as_percent_of_their_mean_size": 20.1}, "CCSD(T) against ωB97M-V": {"on_each_member's_sign": {"agree": 3, "disagree": 0}, "on_each_pair's_order": {"agree": 3, "disagree": 0}, "mean_difference": 11.6, "mean_absolute_difference_as_percent_of_the_mean_size": 9.0, "mean_absolute_difference_in_changes_between_members_as_percent_of_their_mean_size": 44.5}}}, {"quantity": "the path's highest free energy above the separate reactants at 25 °C, in kJ/mol", "methods_and_checks": ["Each cluster is a free molecule, whose name gives the bond that breaks after a dash, or as atoms 1 and 2 of its SMILES, and one step's rate isn't a film's etch rate. The functionals' values are def2-TZVPD single points by PySCF 2.15.1, in SMD water unless another continuum is named, on B3LYP-D4's structures, which a learned potential proposed, and with B3LYP-D4's vibrations. Any CCSD(T) is Psi4 1.11's DLPNO, with MP2's correction to the basis limit and ωB97M-V's solvation. The separate reactants are the cluster alone, and the etchant with its waters, each at 1 mol/L but for water, which is pure. Every method's barrier is along the path whose top is the lowest found by ωB97M-V, though it may start from a minimum beside that path, and every method's highest free energy is on that same path, which needn't be the lowest by the other methods. These calculations missed their check against measurements. ωB97M-V's barriers are 13 kJ/mol (17%) off on average for molecules in water, and order 49 of 53 clearly different pairs rightly, but its differences are about as far off as the measured ones are large. Against films' etch rates it's 27 kJ/mol (30%) off for Si, Ge and their compounds, and 44 (54%) too low for metals' oxides. It orders only 24 of 35 clear pairs of films rightly, and wrongly makes nitride faster than silica in dilute HF, and Ge slower than Si in H₂O₂.", {"for": ["no further water molecules", "1 further water molecule"], "about": "The continuum alone hydrates a small ion too weakly, so with few waters the separate reactants lie too high, by tens of kJ/mol where there are none, and the levels above them are too low. The barrier can still be much higher, with so little water to carry a proton or hydrate the group that leaves."}], "members": [{"member": "no further water molecules", "ωB97M-V": 115.9, "PBE0-D3(BJ)": 120.0, "r²SCAN-D4": 113.4, "LC-ωPBE-D3(BJ)": 136.6, "CCSD(T)": 122.6, "ωB97M-V in C-PCM": 112.0}, {"member": "1 further water molecule", "ωB97M-V": 129.8, "PBE0-D3(BJ)": 131.9, "r²SCAN-D4": 127.1, "LC-ωPBE-D3(BJ)": 149.9, "CCSD(T)": 139.7, "ωB97M-V in C-PCM": 124.7}, {"member": "2 further water molecules", "ωB97M-V": 141.4, "PBE0-D3(BJ)": 143.4, "r²SCAN-D4": 138.3, "LC-ωPBE-D3(BJ)": 160.2, "ωB97M-V in C-PCM": 137.3}, {"member": "3 further water molecules", "ωB97M-V": 141.5, "PBE0-D3(BJ)": 136.9, "r²SCAN-D4": 130.9, "LC-ωPBE-D3(BJ)": 159.3, "CCSD(T)": 159.6, "ωB97M-V in C-PCM": 131.7}, {"member": "4 further water molecules", "ωB97M-V": 141.5, "PBE0-D3(BJ)": 136.3, "r²SCAN-D4": 130.2, "LC-ωPBE-D3(BJ)": 157.7, "ωB97M-V in C-PCM": 136.7}, {"member": "6 further water molecules", "ωB97M-V": 140.1, "PBE0-D3(BJ)": 131.0, "r²SCAN-D4": 133.6, "LC-ωPBE-D3(BJ)": 148.2, "ωB97M-V in C-PCM": 135.8}], "agreement": {"margin": 4.0, "all methods": {"on_each_member's_sign": {"agree": 6, "disagree": 0}, "on_each_pair's_order": {"agree": 6, "disagree": 1, "too_close_to_tell": 8}}, "PBE0-D3(BJ) against ωB97M-V": {"on_each_member's_sign": {"agree": 6, "disagree": 0}, "on_each_pair's_order": {"agree": 8, "disagree": 0, "too_close_to_tell": 7}, "mean_difference": -1.78, "mean_absolute_difference_as_percent_of_the_mean_size": 3.3, "mean_absolute_difference_in_changes_between_members_as_percent_of_their_mean_size": 57.5}, "r²SCAN-D4 against ωB97M-V": {"on_each_member's_sign": {"agree": 6, "disagree": 0}, "on_each_pair's_order": {"agree": 7, "disagree": 0, "too_close_to_tell": 8}, "mean_difference": -6.12, "mean_absolute_difference_as_percent_of_the_mean_size": 4.5, "mean_absolute_difference_in_changes_between_members_as_percent_of_their_mean_size": 43.2}, "LC-ωPBE-D3(BJ) against ωB97M-V": {"on_each_member's_sign": {"agree": 6, "disagree": 0}, "on_each_pair's_order": {"agree": 8, "disagree": 0, "too_close_to_tell": 7}, "mean_difference": 16.9, "mean_absolute_difference_as_percent_of_the_mean_size": 12.6, "mean_absolute_difference_in_changes_between_members_as_percent_of_their_mean_size": 46.0}, "ωB97M-V in C-PCM against ωB97M-V": {"on_each_member's_sign": {"agree": 6, "disagree": 0}, "on_each_pair's_order": {"agree": 9, "disagree": 0, "too_close_to_tell": 6}, "mean_difference": -5.33, "mean_absolute_difference_as_percent_of_the_mean_size": 3.9, "mean_absolute_difference_in_changes_between_members_as_percent_of_their_mean_size": 20.1}, "CCSD(T) against ωB97M-V": {"on_each_member's_sign": {"agree": 3, "disagree": 0}, "on_each_pair's_order": {"agree": 3, "disagree": 0}, "mean_difference": 11.6, "mean_absolute_difference_as_percent_of_the_mean_size": 9.0, "mean_absolute_difference_in_changes_between_members_as_percent_of_their_mean_size": 44.5}}}]}